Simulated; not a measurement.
{"series": "On bare α-Al₂O₃(0001), a compound of C hands one Cl to one Al atom, while the rest of it bonds to an O atom", "what_changes": "the ligands that stay", "about": "These values are gathered from the members' own records, and the series may have further members that aren't given here. A pair of members is compared in the methods that have both. The methods disagree on it if two put it in opposite orders, each by more than any stated margin, and it's otherwise too close to tell if one is within that margin. Signs are counted likewise. A percentage is null where the mean size is within the margin. Agreement between methods doesn't show that they're right.", "quantities": [{"quantity": "the adsorption energy, in eV", "methods_and_checks": ["A model of a step in thermal atomic layer etching. Materials and reagents are varied systematically, so this pair needn't be a known or workable etch. A star marks what is bound to the surface. Each gas is the one written molecule, though some would condense or form dimers, as those of Al and Ga do strongly. Plane-wave PAW DFT on slabs in the DFT code, with no zero-point terms. A learned potential proposed the structures, r²SCAN+rVV10 converged them, and any other method is a single point on those. This sort of step hasn't been checked against measurements on surfaces. RPBE has no dispersion term, so can put a state that dispersion binds, as it does a large adsorbed molecule, far too high. The methods' agreement is therefore also counted without it. A search with twice the effort and another seed led DFT to a highest saddle or a product over 0.1 eV lower in 8 of 28 repeated cases (by up to 1.19 eV), and to another sort of outcome in 3. On bare oxides alone, it found a lower one in 4 of 7. Products in which the halogen has also taken the site of one of the surface's O weren't sought, so the series leave out the few that turned up. "], "members": [{"member": "CCl₄", "note": "O* + CCl₄ → O–CCl₃* + Cl*. Its own record lists a doubt.", "r²SCAN+rVV10": -0.74, "HSE06-D3(BJ)": -0.84, "rev-vdW-DF2": -0.63, "RPBE": 0.1}, {"member": "COCl₂", "note": "O* + COCl₂ → O–COCl* + Cl*. Its own record lists a doubt.", "r²SCAN+rVV10": -1.0, "HSE06-D3(BJ)": -1.05, "rev-vdW-DF2": -0.85, "RPBE": -0.25, "ωB97M-V": -1.0}], "agreement": {"margin": 0.03, "all methods but RPBE": {"on_each_member's_sign": {"agree": 2, "disagree": 0}, "on_each_pair's_order": {"agree": 1, "disagree": 0}}, "all methods": {"on_each_member's_sign": {"agree": 1, "disagree": 1}, "on_each_pair's_order": {"agree": 1, "disagree": 0}}, "HSE06-D3(BJ) against r²SCAN+rVV10": {"on_each_member's_sign": {"agree": 2, "disagree": 0}, "on_each_pair's_order": {"agree": 1, "disagree": 0}, "mean_difference": -0.075, "mean_absolute_difference_as_percent_of_the_mean_size": 8.6, "mean_absolute_difference_in_changes_between_members_as_percent_of_their_mean_size": 19.2}, "rev-vdW-DF2 against r²SCAN+rVV10": {"on_each_member's_sign": {"agree": 2, "disagree": 0}, "on_each_pair's_order": {"agree": 1, "disagree": 0}, "mean_difference": 0.13, "mean_absolute_difference_as_percent_of_the_mean_size": 14.9, "mean_absolute_difference_in_changes_between_members_as_percent_of_their_mean_size": 15.4}, "RPBE against r²SCAN+rVV10": {"on_each_member's_sign": {"agree": 1, "disagree": 1}, "on_each_pair's_order": {"agree": 1, "disagree": 0}, "mean_difference": 0.795, "mean_absolute_difference_as_percent_of_the_mean_size": 91.4, "mean_absolute_difference_in_changes_between_members_as_percent_of_their_mean_size": 34.6}}}]}